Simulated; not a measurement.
{"reaction": "CuI + SiH3N(CH3)2 → Cu(N(CH3)2) + SiH3I", "what": "Exchange of ligands in the gas: I on Cu changes places with N(CH3)2 on the Si of SiH3N(CH3)2.", "about": "One reaction of two uncharged molecules in the gas. The first is a precursor for atomic layer or chemical vapour deposition, a fragment of one or the product of its earlier exchanges, and the other a co-reactant, etchant, by-product or radical that it may meet. Such reactions run where doses overlap, and are only analogues of those on a surface. The reaction was listed by rule, so the same pair may react faster in another way, and its molecules may never have been made. Each is taken as a monomer, though some, such as BH3 and many of Al's, dimerise. Formulas show which atoms are joined, and no multiple bonds.", "method": {"program": "PySCF 2.15.1, in Gaussian basis sets with density fitting. Elements beyond Kr have scalar-relativistic core potentials, and lighter ones no relativity.", "search": "The learned potential OrbMol-v2 searched each molecule's shapes, conformers and spins. It sought the path from random guesses with the bonds half made, and by drawing the free molecules together, and followed each saddle down on both sides. Isomers of one complex are taken to interconvert freely.", "structures": "The lowest few forms of each molecule and the lowest path's saddles were relaxed in ωB97X-D3(BJ), in def2-TZVP with def2-SVP on C and H. So were that path's intermediates, and the reactants' complex and the deepest one where the potential binds them by over 34 kJ/mol, in one whole spin. That functional also gave the harmonic vibrations (by finite differences), the dipoles, the Mayer bond orders and the Hirshfeld charges, whose free atoms are spherical, spin-restricted Hartree–Fock ones.", "energies": "Single points on those structures in def2-TZVPD, with no counterpoise correction. ωB97M-V is the main method, and each molecule has the spin that is lowest in it. Open shells are unrestricted, and so is a singlet saddle, pair's complex or molecule with a partly filled d shell, where ωB97X-D3(BJ) finds that lower. Those states were tested for stability only in that functional, from which the others start. The d⁰ molecules of Cr, Ru and Os were tested too, unless a doubt says otherwise, but are taken as open shells only where all four functionals prefer that by 8 kJ/mol or more, since exact exchange favours it. Other singlet molecules are restricted and untested. r²SCAN has no exact exchange, and usually puts barriers too low. Spin–orbit coupling is left out, but for the levels of free O, OH and halogen atoms, which are from separate first-order PBE0 runs in our DFT code.", "CCSD(T)": "On restricted Hartree–Fock orbitals with a frozen core, in def2-TZVPP, plus MP2's change on going to def2-QZVPP. It isn't extrapolated to a complete basis. Transition metals' outer s and p shells, and the d shells of Ga to Br and In to I, are correlated in these valence bases with no counterpoise correction, which overbinds their saddles and complexes (by up to 26 kJ/mol, or 39%, in a few tests in MP2).", "thermal_terms": "Ideal gases at 1 bar, of rigid rotors with unscaled harmonic vibrations, each in one conformer. The entropy of modes under about 100 cm⁻¹ is damped by Grimme's formula. All the methods share these terms.", "rates": "Transition-state theory from the free reactants over each saddle, with Eckart's tunnelling. That is in series with their meeting, as hard spheres 5 Å across, and with the products' parting, by detailed balance with such a meeting (or for a single product, with its falling apart at kT/h). They're forward rates, in the limit of high pressure, with any complex in a steady state. An error of 10 kJ/mol changes one eightfold at 300 °C. The shared entropies' error can be tenfold too, and isn't in the spread."}, "known_errors": ["Against measurements on small molecules, ωB97M-V missed three of our five marks. Its reaction enthalpies are off by 7 kJ/mol on average (8%) in 27 cases with no transition metal, which passed, and by 20 (24%) in 14 with one, which missed. Its 16 rates of abstraction are off threefold on average, which passed. Its 12 other rates are off twentyfold, and their changes between like cases by 106%, which missed. The worst are its only two of transition metals: Ti(NMe2)4 with NH3 is ten million times too slow, for no known reason, and Fe(CO)4 with H2, which changes spin, 20,000 times too fast. Its 20 activation energies are off by 7 kJ/mol (42%), which missed. In that order CCSD(T), which lacks that Ti case, is off by 6%, 16%, elevenfold, eightfold and 21%. Four more cases have no calculated rate. Nearly all the rates are of silanes and germanes, and none is of Mo, W, Ru, Rh or Ir, nor of an exchange between centres, a silylation, an addition to an oxo or a transfer of O.", "In 47 random cases with a rate, most of them small, a separate search from other random starts gave one over ten times higher in 1 (2%), by 300,000 times, and over ten times lower in 2.", "DFT refines only the potential's lowest saddle for a stage, unless that fails. "], "molecules": {"CuI": {"spin": "singlet", "reacting_bonds": ["Cu–I 2.37 Å, order 1.04"], "charges_e": ["Cu +0.36"], "dipole_D": 5.15, "symmetry_number": 1}, "SiH3N(CH3)2": {"spin": "singlet", "reacting_bonds": ["Si–N 1.72 Å, order 1.11"], "charges_e": ["Si +0.34"], "dipole_D": 1.06, "symmetry_number": 1}, "Cu(N(CH3)2)": {"spin": "singlet", "reacting_bonds": ["Cu–N 1.83 Å, order 0.94"], "charges_e": ["Cu +0.36"], "dipole_D": 3.36, "symmetry_number": 1}, "SiH3I": {"spin": "singlet", "reacting_bonds": ["Si–I 2.42 Å, order 1.14"], "charges_e": ["Si +0.28"], "dipole_D": 1.18, "symmetry_number": 3}}, "reaction_enthalpy_at_298_K_kJ_mol": {"ωB97M-V": 167.0, "PW6B95-D3(BJ)": 162.6, "PBE0-D3(BJ)": 157.6, "r²SCAN-D4": 139.8, "CCSD(T)": 154.1, "range": "27.2 kJ/mol, 17% of their mean size", "signs": "agree"}, "of_which_zero_point_kJ_mol": -5.1, "reaction_entropy_at_298_K_J_mol_K": 4.6, "ωB97M-V_reaction_free_energy_at_1_bar_kJ_mol": {"100 °C": 165.1, "200 °C": 164.4, "300 °C": 163.7, "400 °C": 162.9}, "paths": [{"whole_spin": "singlet", "tries": 64, "path": "The lowest found. A lower one may exist.", "stages": [{"no_barrier": "On the potential the free products can fall together into the reactants' complex with no barrier. ωB97X-D3(BJ) single points at 21 places on that approach, from +2 to -344 kJ/mol over those molecules in their lowest spins, show none over 4 kJ/mol, though one between two of them wouldn't show, and that functional and basis tend to bind more than ωB97M-V does."}], "lowest_complexes_found": [{"what": "the reactants' complex", "enthalpy_over_the_free_reactants_at_298_K_kJ_mol": {"ωB97M-V": -139.1, "PW6B95-D3(BJ)": -132.7, "PBE0-D3(BJ)": -141.7, "r²SCAN-D4": -164.0, "range": "31.3 kJ/mol, 22% of their mean size", "signs": "agree"}, "entropy_at_298_K_J_mol_K": -160.1, "parting": ["Cu–I 2.38 Å, order 1.08", "Si–N 1.78 Å, order 0.89"], "forming": ["Cu–N 1.97 Å, order 0.45", "Si–I 4.94 Å, order 0.00"], "charge_on_the_first_reactants_atoms_e": -0.21}]}], "rates": {"no_saddle": "The methods enter only by the reaction's free energy, so their agreement says nothing of the rate's error.", "°C": [100, 200, 300, 400], "log10_rate_constant_cm3_per_molecule_and_s": {"ωB97M-V": [-32.7, -27.7, -24.4, -22.1], "PW6B95-D3(BJ)": [-32.1, -27.2, -24.0, -21.7], "PBE0-D3(BJ)": [-31.4, -26.6, -23.5, -21.3], "r²SCAN-D4": [-28.9, -24.7, -21.9, -20.0], "CCSD(T)": [-30.9, -26.2, -23.2, -21.1], "range": [3.8, 3.0, 2.5, 2.1]}, "ωB97M-V_log10_chance_per_collision": [-23.2, -18.2, -15.0, -12.7], "ωB97M-V_limited_at_300_°C_by": "the products' parting, so this is only a ceiling, and the need to line up can make the real rate far lower"}, "doubts": ["Some of these results are doubtful; see the notes after them."], "notes_on_the_results": {"doubts": ["At 100 °C and 1 bar a complex's free energy in ωB97M-V is 79 kJ/mol under both the free reactants' and the products'. So once collisions have cooled it the pair can be held there, and the products may come far more slowly than this rate, which counts only free reactants."]}, "run_times": ["search over shapes, conformers and spins, with the learned potential OrbMol-v2, 4 runs (2 to 13 atoms): 12 to 23 s each on 4 vCPUs (AMD EPYC).", "ωB97X-D3(BJ) relaxations and vibrations, and single points in four functionals, in PySCF (2 atoms): 67 s on 16 vCPUs (AMD EPYC).", "ωB97X-D3(BJ) relaxations and vibrations, and single points in four functionals, in PySCF, 2 runs (5 to 13 atoms): 50 to 245 s each on 4 vCPUs (AMD EPYC).", "ωB97X-D3(BJ) relaxations and vibrations, and single points in four functionals, in PySCF (10 atoms): 238 s on 8 vCPUs (AMD EPYC).", "search for a reaction's path, with the learned potential OrbMol-v2 (15 atoms): 317 s on 16 vCPUs (AMD EPYC).", "ωB97X-D3(BJ) single points along a path, in PySCF (15 atoms): 678 s on 8 vCPUs (AMD EPYC).", "ωB97X-D3(BJ) relaxation of a complex, its vibrations, and single points in four functionals, in PySCF (15 atoms): 812 s on 8 vCPUs (AMD EPYC).", "CCSD(T) in a triple-zeta basis, and MP2 in that and a quadruple-zeta one, in PySCF, 2 runs (2 to 5 atoms): 39 to 81 s each on 4 vCPUs (AMD EPYC).", "CCSD(T) in a triple-zeta basis, and MP2 in that and a quadruple-zeta one, in PySCF, 2 runs (10 to 13 atoms): 349 to 1,510 s each on 8 vCPUs (AMD EPYC)."]}